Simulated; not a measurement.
{"material": "F-43m BP(110) on F-43m AlAs(110)", "family": "junctions of semiconductors and insulators", "design": {"substrate": "AlAs", "film": "BP", "fit": 1}, "method": "One abrupt interface between two stoichiometric slabs in vacuum, at 0 K, with the film strained to the substrate. Indices are on the axes of each space group's standard setting. Each crystal was relaxed beforehand in r²SCAN+rVV10 in VASP. The learned potential PET-MAD ranked its faces and endings, and with D3 chose the arrangement, and but for magnetic metals and some other magnets set the film's thinning and inner displacements and each slab's far face, which DFT holds as they are. r²SCAN+rVV10 in our DFT code (PAW, 480 eV, dipole correction) relaxed up to 6 Å on each side of the interface, and the same atoms of each slab alone, for up to three pairs of endings. The values are those of the pair with the highest work of separation less the cost of its two cuts, which is the potential's less what the bare slabs gain in DFT. Band edges are those of the unstrained bulk crystals in HSE06, plus any spin–orbit shift from r²SCAN in VASP, lined up by the atoms' potentials in each slab's middle, and followed to the interface along any field there.", "check_against_measurements": {"summary": "The valence offsets were compared with published measurements on 103 pairs, whatever face was measured, and the conduction offsets on 40, many of them derived from measured gaps. They were 0.91 and 0.93 eV off (root mean square). Half of the valence offsets were within 0.38 eV, but 19 missed by over 1 eV, and the worst by 3.9 eV. Sorted afterwards, those with a face that is said to be made neutral by a partly filled plane, or with a warning of a field, did no better than predicting no change, and those with a gap of over 6 eV were about 1.2 eV off. The work and the dipole are unchecked. About a fifth of the library was added after this comparison: most of its magnets, ordered alloys and semimetals, every crystal of over 24 atoms, and those with Pr, Nd or a noble gas.", "properties": {"valence offset": {"bar": "missed, with a mean error in a change of 0.92 eV, against a bar of 0.35 and 1.76 for predicting no change", "least_change_taken_as_resolved": "0.95 eV"}, "conduction offset": {"bar": "missed, with a mean error in a change of 0.70 eV, against a bar of 0.35 and 1.42 for predicting no change", "least_change_taken_as_resolved": "0.95 eV"}}}, "known_limit": "Our DFT code often warns that a k-mesh, which is shifted off Γ, lacks the crystal's symmetry. For 107 bulk crystals with that warning, the HSE06 gaps were within 0.1 eV of VASP's. Its effect on the slabs is untested.", "warnings": ["Nothing tests how far the two crystals would react in time, or whether this interface could be grown. Other faces, endings or oxygen contents can give very different values."], "substrate": {"formula": "AlAs", "space_group": "F-43m", "lattice_lengths_A": [5.667, 5.667, 5.667], "face": "(110)", "cells_in_the_ending": 1, "outer_planes_before_relaxing": "AlAs, AlAs at 2.0 Å", "on_the_relaxed_bare_face": "each element's outermost atom lies at a depth of 0.0 Å for As and 0.7 Å for Al", "hse06_gap_eV": 1.98, "r2scan_rvv10_gap_without_spin_orbit_coupling_eV": 1.76, "spin_orbit_coupling_included": true, "bare_ionisation_energy_eV": 5.74, "bare_electron_affinity_eV": 3.76}, "film": {"formula": "BP", "space_group": "F-43m", "lattice_lengths_A": [4.527, 4.527, 4.527], "face": "(110)", "cells_in_the_ending": 1, "outer_planes_before_relaxing": "BP, BP at 1.6 Å", "on_the_relaxed_bare_face": "each element's outermost atom lies at a depth of 0.0 Å for P and 0.5 Å for B", "note": "The lattice lengths are the unstrained crystal's, and the bare levels the strained film's.", "hse06_gap_eV": 1.95, "r2scan_rvv10_gap_without_spin_orbit_coupling_eV": 1.38, "spin_orbit_coupling_included": false, "bare_ionisation_energy_eV": 6.27, "bare_electron_affinity_eV": 4.32}, "fit": "3 cells of BP(110) on 2 of AlAs(110), with [1-1-2] along [001], in 45.4 Å² and 120 atoms; the film is strained by +2.2% and +2.2% in the plane and −0.5% along its normal", "values": {"valence_offset_eV": 0.45, "conduction_offset_eV": 0.42, "work_of_separation_J_per_m2": 1.58, "shortest_distance_across_A": 2.07, "interface_dipole_eV": 0.98, "alignment": "staggered (type II), with the lower conduction edge in AlAs and the higher valence edge in BP"}, "standard_errors": {}, "definitions": {"valence_offset_eV": "The film's valence edge less the substrate's.", "conduction_offset_eV": "The film's conduction edge less the substrate's.", "work_of_separation_J_per_m2": "The energy to part the interface into two relaxed slabs, with the film still strained.", "shortest_distance_across_A": "The shortest distance between an atom of the substrate and one of the film.", "interface_dipole_eV": "How far joining raises the film's levels against the substrate's, from where a common vacuum level puts them."}, "search": ["the learned potential PET-MAD, with D3's dispersion, relaxed 32 placings, and has a work of separation of 1.56 J/m² for this one", "AlAs ends, before relaxing and in one cell of its face, in AlAs, AlAs at 2.0 Å", "BP ends, before relaxing and in one cell of its face, in BP, BP at 1.6 Å"], "other_endings": [], "bonding": "shortest distance across 2.07 Å (B–As, the film's atom first); contacts within 1.17 times their covalent radii and 0.7 Å of both atoms' shortest: B–As 4.4 per nm² at 2.07–2.28 Å, B–Al 2.2 per nm² at 2.20 Å, P–Al 4.4 per nm² at 2.29–2.55 Å, P–As 2.2 per nm² at 2.47 Å", "structure": {"cell_A": [[0.0, 5.667, 0.0], [-8.015, 0.0, 0.0], [0.0, 0.0, 51.84]], "symbols": "Al As Al As Al As Al As Al As Al As Al As Al As Al As Al As Al As Al As Al As Al As Al As Al As Al As Al As B P B P B P B P B P B P B P B P B P B P B P B P B P B P B P B P B P B P B P B P B P B P B P B P B P B P B P B P B P B P B P B P B P B P B P B P B P B P B P B P B P B P", "substrate_atoms": 36, "positions_from_the_learned_potential_A": [[-4.01, 5.24, 7.22], [-2.01, 4.08, 6.55], [-2.0, 2.85, 8.67], [-4.01, 1.43, 8.78], [-4.01, 5.65, 10.78], [-2.0, 4.22, 10.74], [-2.0, 2.83, 12.77], [-4.01, 1.42, 12.77], [-4.01, 0.0, 14.77], [-2.0, 4.25, 14.77], [-2.0, 2.83, 16.77], [-4.01, 1.42, 16.77], [-4.02, 0.0, 18.74], [-2.01, 4.26, 18.82], [-2.02, 2.69, 20.7], [-4.05, 1.36, 20.77], [-3.87, 5.29, 22.54], [-2.45, 3.28, 23.05], [-0.0, 5.24, 7.22], [-6.01, 4.08, 6.55], [-6.01, 2.85, 8.67], [-0.0, 1.43, 8.78], [-8.01, 5.65, 10.78], [-6.01, 4.22, 10.74], [-6.01, 2.83, 12.77], [0.0, 1.42, 12.77], [0.0, 0.0, 14.77], [-6.01, 4.25, 14.77], [-6.01, 2.83, 16.77], [-8.01, 1.42, 16.77], [-7.99, 5.64, 18.77], [-5.99, 4.25, 18.75], [-6.06, 2.89, 20.77], [-8.0, 1.46, 20.72], [-7.61, 0.82, 23.04], [-6.16, 4.56, 22.58], [-1.37, 2.94, 44.85], [-0.58, 1.23, 45.29], [-1.24, 0.29, 43.62], [-0.54, 4.11, 43.61], [-1.25, 3.12, 42.01], [-0.57, 1.24, 42.02], [-1.24, 0.29, 40.43], [-0.57, 4.07, 40.43], [-1.24, 3.12, 38.84], [-0.57, 1.24, 38.84], [-1.24, 0.29, 37.24], [-0.57, 4.07, 37.24], [-1.24, 3.12, 35.65], [-0.57, 1.24, 35.65], [-1.24, 0.29, 34.06], [-0.57, 4.07, 34.06], [-1.24, 3.12, 32.47], [-0.57, 1.24, 32.47], [-1.24, 0.29, 30.87], [-0.57, 4.07, 30.87], [-1.24, 3.12, 29.29], [-0.57, 1.24, 29.29], [-1.24, 0.29, 27.7], [-0.56, 4.08, 27.7], [-1.28, 3.1, 26.16], [-0.53, 1.24, 26.12], [-1.14, 0.32, 24.53], [-0.7, 4.08, 24.57], [-4.05, 4.83, 44.85], [-3.25, 3.12, 45.29], [-3.91, 2.18, 43.62], [-3.22, 0.33, 43.61], [-3.92, 5.01, 42.01], [-3.24, 3.13, 42.02], [-3.91, 2.18, 40.43], [-3.24, 0.29, 40.43], [-3.91, 5.01, 38.84], [-3.24, 3.13, 38.84], [-3.91, 2.18, 37.24], [-3.24, 0.29, 37.24], [-3.91, 5.01, 35.65], [-3.24, 3.13, 35.65], [-3.91, 2.18, 34.06], [-3.24, 0.29, 34.06], [-3.91, 5.01, 32.47], [-3.24, 3.13, 32.47], [-3.91, 2.18, 30.87], [-3.24, 0.29, 30.87], [-3.91, 5.01, 29.28], [-3.24, 3.14, 29.29], [-3.93, 2.19, 27.71], [-3.25, 0.31, 27.69], [-3.9, 5.05, 26.07], [-3.26, 3.18, 26.14], [-3.83, 2.24, 24.53], [-3.12, 0.44, 24.55], [-6.72, 1.06, 44.85], [-5.92, 5.01, 45.29], [-6.58, 4.07, 43.62], [-5.89, 2.22, 43.61], [-6.59, 1.23, 42.01], [-5.92, 5.02, 42.02], [-6.59, 4.07, 40.43], [-5.91, 2.18, 40.43], [-6.59, 1.23, 38.84], [-5.91, 5.02, 38.84], [-6.59, 4.07, 37.24], [-5.91, 2.18, 37.24], [-6.59, 1.23, 35.65], [-5.91, 5.02, 35.65], [-6.59, 4.07, 34.06], [-5.91, 2.18, 34.06], [-6.59, 1.23, 32.47], [-5.91, 5.02, 32.47], [-6.59, 4.07, 30.87], [-5.91, 2.18, 30.87], [-6.59, 1.23, 29.29], [-5.91, 5.01, 29.27], [-6.58, 4.05, 27.67], [-5.91, 2.17, 27.69], [-6.55, 1.21, 26.11], [-5.93, 4.98, 26.03], [-6.67, 3.9, 24.46], [-5.93, 2.1, 24.45]], "relaxed_positions_A": [[-4.01, 5.24, 7.22], [-2.01, 4.08, 6.55], [-2.0, 2.85, 8.67], [-4.01, 1.43, 8.78], [-4.01, 5.65, 10.78], [-2.0, 4.22, 10.74], [-2.0, 2.83, 12.77], [-4.01, 1.42, 12.77], [-4.01, 0.0, 14.77], [-2.0, 4.25, 14.77], [-2.0, 2.83, 16.77], [-4.01, 1.42, 16.77], [-4.01, 0.0, 18.74], [-2.01, 4.26, 18.81], [-2.02, 2.69, 20.71], [-4.04, 1.34, 20.77], [-3.87, 5.28, 22.55], [-2.45, 3.27, 23.05], [-0.0, 5.24, 7.22], [-6.01, 4.08, 6.55], [-6.01, 2.85, 8.67], [-0.0, 1.43, 8.78], [-8.01, 5.65, 10.78], [-6.01, 4.22, 10.74], [-6.01, 2.83, 12.77], [0.0, 1.42, 12.77], [0.0, 0.0, 14.77], [-6.01, 4.25, 14.77], [-6.01, 2.83, 16.77], [-8.01, 1.42, 16.77], [-7.98, 5.64, 18.77], [-5.97, 4.24, 18.76], [-6.04, 2.88, 20.79], [-7.99, 1.46, 20.7], [-7.64, 0.85, 23.04], [-6.17, 4.58, 22.59], [-1.38, 2.95, 44.87], [-0.58, 1.24, 45.32], [-1.24, 0.3, 43.65], [-0.55, 4.12, 43.64], [-1.25, 3.12, 42.04], [-0.57, 1.24, 42.04], [-1.24, 0.29, 40.45], [-0.57, 4.08, 40.45], [-1.24, 3.13, 38.86], [-0.57, 1.24, 38.86], [-1.24, 0.29, 37.27], [-0.57, 4.08, 37.27], [-1.24, 3.13, 35.68], [-0.57, 1.24, 35.68], [-1.24, 0.29, 34.08], [-0.57, 4.08, 34.08], [-1.24, 3.13, 32.49], [-0.57, 1.24, 32.49], [-1.24, 0.29, 30.9], [-0.57, 4.08, 30.9], [-1.24, 3.12, 29.31], [-0.57, 1.24, 29.31], [-1.24, 0.3, 27.72], [-0.57, 4.08, 27.73], [-1.28, 3.11, 26.17], [-0.54, 1.25, 26.14], [-1.14, 0.33, 24.54], [-0.7, 4.09, 24.59], [-4.05, 4.84, 44.87], [-3.25, 3.13, 45.32], [-3.91, 2.19, 43.65], [-3.22, 0.34, 43.64], [-3.92, 5.01, 42.04], [-3.25, 3.13, 42.04], [-3.92, 2.18, 40.45], [-3.24, 0.3, 40.45], [-3.92, 5.01, 38.86], [-3.24, 3.13, 38.86], [-3.92, 2.18, 37.27], [-3.24, 0.3, 37.27], [-3.92, 5.01, 35.68], [-3.24, 3.13, 35.68], [-3.92, 2.18, 34.08], [-3.24, 0.3, 34.08], [-3.92, 5.01, 32.49], [-3.24, 3.13, 32.49], [-3.92, 2.18, 30.9], [-3.24, 0.3, 30.9], [-3.92, 5.02, 29.3], [-3.24, 3.14, 29.31], [-3.93, 2.2, 27.72], [-3.26, 0.32, 27.7], [-3.91, 5.05, 26.08], [-3.26, 3.18, 26.15], [-3.84, 2.25, 24.54], [-3.12, 0.44, 24.56], [-6.72, 1.06, 44.87], [-5.92, 5.02, 45.32], [-6.58, 4.08, 43.65], [-5.89, 2.23, 43.64], [-6.59, 1.23, 42.04], [-5.92, 5.02, 42.04], [-6.59, 4.07, 40.45], [-5.91, 2.19, 40.45], [-6.59, 1.24, 38.86], [-5.91, 5.02, 38.86], [-6.59, 4.07, 37.27], [-5.91, 2.19, 37.27], [-6.59, 1.24, 35.68], [-5.91, 5.02, 35.68], [-6.59, 4.07, 34.08], [-5.91, 2.19, 34.08], [-6.59, 1.24, 32.49], [-5.91, 5.02, 32.49], [-6.59, 4.07, 30.9], [-5.91, 2.19, 30.9], [-6.59, 1.23, 29.3], [-5.92, 5.02, 29.29], [-6.59, 4.05, 27.68], [-5.91, 2.17, 27.71], [-6.56, 1.21, 26.12], [-5.94, 4.99, 26.05], [-6.69, 3.91, 24.48], [-5.94, 2.11, 24.46]], "largest_force_eV_per_A": 0.075}, "run_times": ["structure search with the learned potential PET-MAD and D3 (120 atoms): 336 s on 16 vCPUs (AMD EPYC).", "r²SCAN+rVV10 potentials and edges of a bulk crystal in our DFT code, 2 runs (2 atoms): 4 to 6 s each on 16 vCPUs (AMD EPYC, Intel Xeon).", "HSE06 band edges of a bulk crystal in our DFT code, 2 runs (2 atoms): 6 to 7 s each on 16 vCPUs (AMD EPYC, Intel Xeon).", "r²SCAN+rVV10 relaxation of a slab in our DFT code, 3 runs (36 to 120 atoms): 22 to 95 s each on 16 vCPUs (AMD EPYC).", "r²SCAN+rVV10 single point of a slab in our DFT code, 3 runs (36 to 120 atoms): 19 to 96 s each on 16 vCPUs (AMD EPYC)."]}